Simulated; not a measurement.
{"material": "Pnnm NiSb₂(110) on Pbam PbZrO₃(100)", "family": "metals on semiconductors and insulators", "design": {"substrate": "PbZrO3", "film": "NiSb2", "fit": 1}, "method": "One abrupt interface between two stoichiometric slabs in vacuum, at 0 K, with the film strained to the substrate. Indices are on the axes of each space group's standard setting. Each crystal was relaxed beforehand in r²SCAN+rVV10 in VASP. The learned potential PET-MAD ranked its faces and endings, and with D3 chose the arrangement, and but for magnetic metals and some other magnets set the film's thinning and inner displacements and each slab's far face, which DFT holds as they are. r²SCAN+rVV10 in our DFT code (PAW, 480 eV, dipole correction) relaxed up to 6 Å on each side of the interface, and the same atoms of each slab alone, for up to three pairs of endings. The values are those of the pair with the highest work of separation less the cost of its two cuts, which is the potential's less what the bare slabs gain in DFT. Band edges are those of the unstrained bulk crystals in HSE06, plus any spin–orbit shift from r²SCAN in VASP, lined up by the atoms' potentials in each slab's middle, and followed to the interface along any field there.", "check_against_measurements": {"summary": "The barriers were compared with published measurements on 249 pairs, whatever face was measured and with a pair's two barriers related by its measured gap, and were 0.45 eV off for electrons and 0.53 for holes (root mean square), with the largest misses on wide gaps. Their differences between two substrates under one metal beat predicting none, though for electrons only narrowly without the gaps of over 5 eV, but those between two metals on one substrate didn't: they were 0.44 eV off against 0.38, though 70% of those measured at 0.2 eV or more had the right sign. The works were compared with those of 62 pairs, mostly from liquid drops on ceramics or glass and then raised by 28% (the median by which the solid metals' calculated surface energies exceed their liquids' measured surface tensions), and were 0.76 J/m² too high on average, most of all on nitrides, SiC and diamond, and their differences were worse than predicting none (1.04 against 0.54 J/m²). The dipole is unchecked. Where two metals' barriers were calculated to differ by 0.65 eV or more, the measured difference was typically a third of that, so a ranking of metals is the calculation's, and may not hold in real contacts. The 25 electron barriers that were calculated at 0.6 eV or less, with 1.5 eV or more for holes, were 0.5 eV too low on average. About a fifth of the library was added after this comparison: most of its magnets, ordered alloys and semimetals, every crystal of over 24 atoms, and those with Pr, Nd or a noble gas. Eleven electron barriers with those metals, seven of them Cr's, were then 0.77 eV off, or 0.43 without Cr on BN, which was 2.2 eV too low. Three more were stopped unfinished.", "properties": {"electron barrier": {"bar": "missed, with an error in a change of substrate of 0.63 eV, against a bar of 0.40 and 1.31 for predicting no change", "least_change_taken_as_resolved": "0.65 eV"}, "hole barrier": {"bar": "missed, with an error in a change of substrate of 0.80 eV, against a bar of 0.40 and 1.71 for predicting no change", "least_change_taken_as_resolved": "0.8 eV"}}, "failed": {"a barrier's change between two metals on one substrate": "an error of 0.44 eV, against a bar of 0.40 and 0.38 for predicting no change", "work of separation": "an error in a change of 1.04 J/m², against a bar of 0.45 and 0.54 for predicting no change"}}, "known_limit": "Against measurements of liquid metals on crystals with a gap, this method's works of separation did worse than predicting no change. They are those of ideal, clean faces, and can be many times the measured ones, above all on diamond, SiC and nitrides.", "warnings": ["Only those faces of PbZrO₃ that have small cells were tried, so it may have one of lower energy.", "Nothing tests how far the two crystals would react in time, or whether this interface could be grown. Other faces, endings or oxygen contents can give very different values."], "caution": "Some of these results are doubtful; see the notes after them.", "substrate": {"formula": "PbZrO3", "space_group": "Pbam", "lattice_lengths_A": [5.88, 11.804, 8.193], "face": "(100)", "cells_in_the_ending": 1, "outer_planes_before_relaxing": "PbO₂, PbZr₂ at 0.4 Å, O₆ at 1.7 Å, O₂ at 1.9 Å (the cut goes through a plane of Pb₂Zr₄O₂, and leaves it partly filled, with PbZr₂O₂)", "on_the_relaxed_bare_face": "each element's outermost atom lies at a depth of 0.0 Å for O, 0.6 Å for Zr and 0.8 Å for Pb", "hse06_gap_eV": 3.53, "r2scan_rvv10_gap_without_spin_orbit_coupling_eV": 3.12, "spin_orbit_coupling_included": true, "bare_ionisation_energy_eV": 5.5, "bare_electron_affinity_eV": 1.97}, "film": {"formula": "NiSb2", "space_group": "Pnnm", "lattice_lengths_A": [5.172, 6.294, 3.848], "face": "(110)", "cells_in_the_ending": 1, "outer_planes_before_relaxing": "Sb, Ni₂ at 0.6 Å, Sb at 1.1 Å, Sb at 2.2 Å", "on_the_relaxed_bare_face": "each element's outermost atom lies at a depth of 0.0 Å for Sb and 0.5 Å for Ni", "note": "The lattice lengths are the unstrained crystal's, and the bare levels the strained film's.", "bare_work_function_eV": 4.73}, "fit": "3 cells of NiSb₂(110) on 1 of PbZrO₃(100), with [1-10] along [001], in 96.7 Å² and 194 atoms; the film is strained by +2.3% and +0.6% in the plane and −0.9% along its normal", "values": {"electron_barrier_eV": 2.1, "hole_barrier_eV": 1.43, "work_of_separation_J_per_m2": 0.65, "shortest_distance_across_A": 1.93, "interface_dipole_eV": 0.66}, "standard_errors": {}, "definitions": {"electron_barrier_eV": "The substrate's conduction edge less the Fermi level.", "hole_barrier_eV": "The Fermi level less the substrate's valence edge.", "work_of_separation_J_per_m2": "The energy to part the interface into two relaxed slabs, with the film still strained.", "shortest_distance_across_A": "The shortest distance between an atom of the substrate and one of the film.", "interface_dipole_eV": "How far joining raises the film's levels against the substrate's, from where a common vacuum level puts them."}, "search": ["the learned potential PET-MAD, with D3's dispersion, relaxed 48 placings of 6 pairs of endings, and has a work of separation of 0.74 J/m² for this one", "PbZrO₃ ends, before relaxing and in one cell of its face, in PbO₂, PbZr₂ at 0.4 Å, O₆ at 1.7 Å, O₂ at 1.9 Å (the cut goes through a plane of Pb₂Zr₄O₂, and leaves it partly filled, with PbZr₂O₂)", "NiSb₂ ends, before relaxing and in one cell of its face, in Sb, Ni₂ at 0.6 Å, Sb at 1.1 Å, Sb at 2.2 Å"], "other_endings": ["in the same DFT with PbZrO₃ ending in O₂, Pb₂Zr₂ at 0.4 Å, O₆ at 1.7 Å, O₂ at 1.9 Å (the cut goes through a plane of Pb₃Zr₄O₃, and leaves it partly filled, with Pb₂Zr₂O), which ranks 0.04 J/m² behind: electron barrier 2.09 eV, hole barrier 1.44 eV, dipole +0.87 eV and work of separation 0.61 J/m², with a bare ionisation energy of 5.31 eV for PbZrO₃ and Ni–O nearest across (its joined cell's furthest atom, of Pb, moved 1.65 Å; less sure, for a rearranged joined cell and a rearranged bare slab)", "in the same DFT with NiSb₂ ending in Sb, Sb at 1.1 Å, Ni₂ at 1.7 Å, Sb at 2.2 Å, which ranks 0.14 J/m² behind: electron barrier 1.84 eV, hole barrier 1.70 eV, dipole +0.77 eV and work of separation 0.46 J/m², with a bare work function of 4.58 eV for NiSb₂ and Sb–O nearest across (its joined cell's furthest atom, of Sb, moved 1.04 Å)"], "bonding": "shortest distance across 1.93 Å (Ni–O, the film's atom first); contacts within 1.17 times their covalent radii and 0.7 Å of both atoms' shortest: Ni–O 2.1 per nm² at 1.93–2.01 Å, Ni–Pb 3.1 per nm² at 2.68–2.88 Å, Sb–Zr 4.1 per nm² at 3.04–3.62 Å", "structure": {"cell_A": [[8.193, 0.0, 0.0], [0.0, 11.804, 0.0], [0.0, 0.0, 48.0]], "symbols": "O Pb O Zr Zr Pb O O O O O O O O O Pb Pb O Zr Zr Zr Zr O Pb Pb O O O O O O O O O O Pb Pb O Zr Zr Zr Zr O Pb Pb O O O O O O O O O O Pb Pb O Zr Zr Zr Zr O Pb Pb O O O O O O O O O O Pb Pb O Zr Zr Zr Zr O Pb Pb O O O O O O O O O O Pb Pb O Zr Zr Zr Zr O Pb Pb O O O O O O O O O O Pb Pb O Zr Zr Zr Zr O Pb Pb O O O O O O O O O Pb Zr Zr O Pb O Sb Sb Sb Ni Ni Sb Sb Sb Sb Ni Ni Sb Sb Sb Sb Ni Ni Sb Sb Sb Sb Ni Ni Sb Sb Sb Sb Ni Ni Sb Sb Sb Sb Ni Ni Sb Sb Sb Sb Ni Ni Sb Sb Sb Sb Ni Ni Sb Sb Sb Sb Ni Ni Sb", "substrate_atoms": 140, "positions_from_the_learned_potential_A": [[0.01, 1.38, 7.4], [8.18, 10.06, 8.08], [4.1, 1.5, 7.46], [2.04, 1.48, 8.0], [6.16, 1.47, 8.0], [4.09, 4.59, 8.27], [2.06, 3.02, 9.11], [6.14, 3.01, 9.12], [5.6, 5.87, 9.4], [2.59, 5.87, 9.4], [6.25, 11.74, 9.19], [1.96, 11.76, 9.21], [6.77, 8.96, 9.38], [1.41, 8.96, 9.38], [8.19, 4.58, 10.74], [4.1, 7.16, 10.55], [8.19, 7.52, 10.48], [4.1, 3.99, 10.75], [6.12, 10.35, 10.76], [2.07, 10.35, 10.76], [6.19, 4.46, 10.78], [2.0, 4.46, 10.79], [4.1, 9.98, 10.88], [8.19, 1.55, 11.03], [4.09, 1.71, 11.1], [0.0, 10.82, 11.17], [6.3, 2.72, 12.02], [1.9, 2.72, 12.01], [2.41, 11.7, 12.33], [5.79, 11.7, 12.33], [2.29, 5.88, 12.27], [5.9, 5.88, 12.27], [1.7, 8.87, 12.29], [6.49, 8.87, 12.28], [0.0, 1.11, 13.41], [4.1, 10.35, 13.42], [0.0, 10.28, 13.46], [4.1, 1.86, 13.55], [2.05, 7.37, 13.65], [6.14, 7.37, 13.65], [2.05, 1.47, 13.75], [6.14, 1.47, 13.75], [4.1, 7.76, 13.85], [0.0, 4.38, 13.94], [4.1, 4.45, 13.98], [0.0, 7.01, 13.99], [1.79, 3.09, 14.99], [6.41, 3.09, 14.99], [5.75, 5.9, 15.17], [2.44, 5.9, 15.17], [5.96, 0.0, 15.17], [2.23, 0.0, 15.17], [6.41, 8.72, 15.35], [1.79, 8.72, 15.35], [0.0, 4.79, 16.35], [4.1, 7.35, 16.36], [0.0, 7.42, 16.4], [4.1, 4.04, 16.49], [6.14, 10.34, 16.59], [2.05, 10.34, 16.59], [6.14, 4.43, 16.69], [2.05, 4.43, 16.69], [4.1, 9.95, 16.79], [0.0, 1.52, 16.88], [4.1, 1.45, 16.92], [0.0, 10.69, 16.93], [6.41, 2.82, 17.93], [1.79, 2.82, 17.93], [2.44, 0.0, 18.11], [5.75, 0.0, 18.11], [2.23, 5.9, 18.11], [5.96, 5.9, 18.11], [1.79, 8.99, 18.29], [6.41, 8.99, 18.29], [0.0, 1.11, 19.29], [4.1, 10.35, 19.3], [0.0, 10.28, 19.34], [4.1, 1.86, 19.43], [2.05, 7.37, 19.53], [6.14, 7.37, 19.53], [2.05, 1.47, 19.63], [6.14, 1.47, 19.63], [4.1, 7.76, 19.73], [0.0, 4.38, 19.82], [4.1, 4.45, 19.86], [0.0, 7.01, 19.87], [1.79, 3.09, 20.87], [6.41, 3.09, 20.87], [5.75, 5.9, 21.05], [2.44, 5.9, 21.05], [5.96, 0.0, 21.05], [2.23, 0.0, 21.05], [6.41, 8.72, 21.23], [1.79, 8.72, 21.23], [0.0, 4.79, 22.23], [4.1, 7.35, 22.24], [0.0, 7.42, 22.28], [4.1, 4.04, 22.37], [6.14, 10.34, 22.47], [2.05, 10.34, 22.47], [6.14, 4.43, 22.57], [2.05, 4.43, 22.57], [4.1, 9.95, 22.67], [8.18, 1.44, 22.84], [4.08, 1.34, 22.84], [0.0, 10.65, 22.79], [6.5, 2.97, 24.0], [1.66, 2.98, 24.0], [2.34, 0.13, 23.89], [5.82, 0.12, 23.9], [2.26, 5.92, 23.93], [5.97, 5.92, 23.94], [1.88, 9.09, 24.2], [6.34, 9.09, 24.19], [8.17, 1.0, 25.09], [4.08, 10.05, 25.15], [0.01, 10.25, 25.19], [4.08, 1.78, 25.42], [2.04, 7.33, 25.42], [6.21, 7.36, 25.41], [2.02, 1.47, 25.56], [6.12, 1.42, 25.57], [4.12, 7.76, 25.22], [8.15, 4.26, 25.54], [4.16, 4.59, 25.61], [0.02, 7.23, 25.5], [1.36, 2.86, 26.9], [6.67, 2.93, 26.85], [5.63, 5.9, 26.77], [2.67, 5.91, 26.79], [6.23, 11.75, 26.99], [1.98, 11.7, 26.87], [6.04, 8.75, 27.09], [2.2, 8.73, 27.06], [4.17, 7.08, 27.99], [6.17, 10.27, 28.25], [2.0, 10.28, 28.17], [4.11, 10.34, 28.61], [8.06, 2.7, 28.56], [8.19, 10.06, 28.86], [1.22, 10.64, 40.6], [6.53, 10.66, 39.99], [3.9, 0.82, 39.1], [2.35, 10.66, 38.37], [6.4, 0.82, 38.33], [0.75, 0.82, 38.01], [6.19, 10.66, 36.78], [3.41, 10.66, 36.13], [0.71, 0.82, 35.02], [7.3, 10.67, 34.47], [3.22, 0.82, 34.49], [5.71, 0.82, 33.83], [3.0, 10.67, 32.82], [0.16, 10.76, 32.21], [5.66, 0.85, 30.92], [3.97, 10.63, 30.52], [8.19, 0.88, 30.65], [2.45, 0.94, 30.15], [1.22, 2.77, 40.6], [6.53, 2.79, 39.99], [3.9, 4.75, 39.1], [2.35, 2.79, 38.37], [6.4, 4.76, 38.33], [0.75, 4.75, 38.01], [6.19, 2.79, 36.78], [3.41, 2.79, 36.13], [0.71, 4.76, 35.02], [7.29, 2.79, 34.47], [3.21, 4.74, 34.51], [5.72, 4.76, 33.8], [2.96, 2.79, 32.88], [0.18, 2.8, 32.23], [5.7, 4.68, 30.89], [4.03, 2.78, 30.65], [0.03, 4.68, 30.62], [2.47, 4.68, 30.08], [1.22, 6.71, 40.6], [6.53, 6.72, 39.99], [3.9, 8.69, 39.1], [2.35, 6.72, 38.37], [6.4, 8.69, 38.33], [0.75, 8.69, 38.01], [6.19, 6.72, 36.78], [3.41, 6.72, 36.13], [0.71, 8.69, 35.02], [7.31, 6.74, 34.41], [3.21, 8.69, 34.49], [5.71, 8.7, 33.9], [2.88, 6.68, 32.91], [0.06, 6.79, 31.99], [5.66, 8.61, 31.05], [4.05, 6.62, 30.67], [8.13, 8.91, 30.49], [2.41, 8.54, 30.63]], "relaxed_positions_A": [[0.01, 1.38, 7.4], [8.18, 10.06, 8.08], [4.1, 1.5, 7.46], [2.04, 1.48, 8.0], [6.16, 1.47, 8.0], [4.09, 4.59, 8.27], [2.06, 3.02, 9.11], [6.14, 3.01, 9.12], [5.6, 5.87, 9.4], [2.59, 5.87, 9.4], [6.25, 11.74, 9.19], [1.96, 11.76, 9.21], [6.77, 8.96, 9.38], [1.41, 8.96, 9.38], [8.19, 4.58, 10.74], [4.1, 7.16, 10.55], [8.19, 7.52, 10.48], [4.1, 3.99, 10.75], [6.12, 10.35, 10.76], [2.07, 10.35, 10.76], [6.19, 4.46, 10.78], [2.0, 4.46, 10.79], [4.1, 9.98, 10.88], [8.19, 1.55, 11.03], [4.09, 1.71, 11.1], [0.0, 10.82, 11.17], [6.3, 2.72, 12.02], [1.9, 2.72, 12.01], [2.41, 11.7, 12.33], [5.79, 11.7, 12.33], [2.29, 5.88, 12.27], [5.9, 5.88, 12.27], [1.7, 8.87, 12.29], [6.49, 8.87, 12.28], [0.0, 1.11, 13.41], [4.1, 10.35, 13.42], [0.0, 10.28, 13.46], [4.1, 1.86, 13.55], [2.05, 7.37, 13.65], [6.14, 7.37, 13.65], [2.05, 1.47, 13.75], [6.14, 1.47, 13.75], [4.1, 7.76, 13.85], [0.0, 4.38, 13.94], [4.1, 4.45, 13.98], [0.0, 7.01, 13.99], [1.79, 3.09, 14.99], [6.41, 3.09, 14.99], [5.75, 5.9, 15.17], [2.44, 5.9, 15.17], [5.96, 0.0, 15.17], [2.23, 0.0, 15.17], [6.41, 8.72, 15.35], [1.79, 8.72, 15.35], [0.0, 4.79, 16.35], [4.1, 7.35, 16.36], [0.0, 7.42, 16.4], [4.1, 4.04, 16.49], [6.14, 10.34, 16.59], [2.05, 10.34, 16.59], [6.14, 4.43, 16.69], [2.05, 4.43, 16.69], [4.1, 9.95, 16.79], [0.0, 1.52, 16.88], [4.1, 1.45, 16.92], [0.0, 10.69, 16.93], [6.41, 2.82, 17.93], [1.79, 2.82, 17.93], [2.44, 0.0, 18.11], [5.75, 0.0, 18.11], [2.23, 5.9, 18.11], [5.96, 5.9, 18.11], [1.79, 8.99, 18.29], [6.41, 8.99, 18.29], [0.0, 1.11, 19.29], [4.1, 10.35, 19.3], [0.0, 10.28, 19.34], [4.1, 1.86, 19.43], [2.05, 7.37, 19.53], [6.14, 7.37, 19.53], [2.05, 1.47, 19.63], [6.14, 1.47, 19.63], [4.1, 7.76, 19.73], [0.0, 4.38, 19.82], [4.1, 4.45, 19.86], [0.0, 7.01, 19.87], [1.79, 3.09, 20.87], [6.41, 3.09, 20.87], [5.75, 5.9, 21.05], [2.44, 5.9, 21.05], [5.96, 0.0, 21.05], [2.23, 0.0, 21.05], [6.41, 8.72, 21.23], [1.79, 8.72, 21.23], [0.0, 4.79, 22.23], [4.1, 7.35, 22.24], [0.0, 7.42, 22.28], [4.1, 4.04, 22.37], [6.14, 10.34, 22.47], [2.05, 10.34, 22.47], [6.14, 4.43, 22.57], [2.05, 4.43, 22.57], [4.1, 9.95, 22.67], [8.18, 1.44, 22.83], [4.08, 1.34, 22.8], [0.0, 10.64, 22.82], [6.52, 2.97, 24.0], [1.64, 2.98, 24.01], [2.35, 0.14, 23.89], [5.81, 0.13, 23.89], [2.28, 5.92, 23.95], [5.95, 5.92, 23.95], [1.9, 9.1, 24.23], [6.32, 9.1, 24.22], [8.17, 0.98, 25.08], [4.08, 10.07, 25.13], [0.01, 10.27, 25.19], [4.07, 1.8, 25.4], [2.04, 7.33, 25.43], [6.21, 7.36, 25.41], [2.03, 1.47, 25.54], [6.11, 1.43, 25.54], [4.12, 7.76, 25.29], [8.17, 4.25, 25.51], [4.15, 4.6, 25.6], [0.03, 7.25, 25.52], [1.34, 2.86, 26.89], [6.67, 2.93, 26.83], [5.62, 5.92, 26.79], [2.68, 5.91, 26.81], [6.22, 11.75, 26.97], [1.99, 11.71, 26.87], [6.01, 8.73, 27.13], [2.23, 8.7, 27.12], [4.18, 7.09, 27.96], [6.16, 10.29, 28.23], [2.0, 10.28, 28.16], [4.1, 10.33, 28.64], [8.04, 2.71, 28.53], [8.18, 10.1, 28.85], [1.21, 10.66, 40.59], [6.51, 10.68, 39.99], [3.89, 0.84, 39.1], [2.34, 10.68, 38.37], [6.39, 0.84, 38.32], [0.73, 0.84, 38.01], [6.18, 10.68, 36.77], [3.4, 10.68, 36.13], [0.69, 0.84, 35.01], [7.3, 10.69, 34.47], [3.21, 0.84, 34.49], [5.7, 0.85, 33.85], [2.98, 10.69, 32.83], [0.13, 10.76, 32.18], [5.69, 0.87, 30.91], [4.01, 10.65, 30.54], [8.19, 0.88, 30.61], [2.47, 0.96, 30.21], [1.21, 2.79, 40.59], [6.51, 2.81, 39.99], [3.89, 4.77, 39.1], [2.34, 2.81, 38.37], [6.39, 4.78, 38.32], [0.73, 4.77, 38.01], [6.18, 2.81, 36.77], [3.4, 2.81, 36.13], [0.69, 4.78, 35.01], [7.29, 2.81, 34.46], [3.2, 4.76, 34.49], [5.71, 4.77, 33.8], [2.94, 2.8, 32.88], [0.15, 2.83, 32.18], [5.71, 4.72, 30.85], [4.04, 2.81, 30.66], [0.04, 4.72, 30.57], [2.49, 4.7, 30.06], [1.21, 6.73, 40.59], [6.51, 6.75, 39.99], [3.89, 8.71, 39.1], [2.34, 6.74, 38.37], [6.39, 8.71, 38.32], [0.73, 8.71, 38.01], [6.18, 6.74, 36.77], [3.4, 6.75, 36.13], [0.69, 8.71, 35.01], [7.31, 6.75, 34.4], [3.2, 8.71, 34.48], [5.69, 8.72, 33.93], [2.92, 6.71, 32.88], [0.06, 6.8, 31.98], [5.68, 8.65, 31.08], [4.07, 6.68, 30.62], [8.12, 8.91, 30.47], [2.4, 8.57, 30.63]], "largest_force_eV_per_A": 0.013}, "notes_on_the_results": {"warnings": ["PbZrO₃'s bare levels, and so the dipole, are those of its partly filled plane, and may be far from a real surface's. So may the line-up, where the crystals hardly bond."]}, "run_times": ["structure search with the learned potential PET-MAD and D3 (194 atoms): 859 s on 16 vCPUs (AMD EPYC).", "r²SCAN+rVV10 potentials and edges of a bulk crystal in our DFT code (40 atoms): 16 s on 16 vCPUs (Intel Xeon).", "HSE06 band edges of a bulk crystal in our DFT code (40 atoms): 50 s on 60 vCPUs (AMD EPYC).", "r²SCAN+rVV10 relaxation of a slab in our DFT code, 7 runs (54 to 194 atoms): 69 to 970 s each on 16 vCPUs (AMD EPYC, Intel Xeon).", "r²SCAN+rVV10 single point of a slab in our DFT code, 3 runs (194 atoms): 292 to 409 s each on 60 vCPUs (AMD EPYC, Intel Xeon).", "r²SCAN+rVV10 single point of a slab in our DFT code, 4 runs (54 to 140 atoms): 65 to 262 s each on 16 vCPUs (AMD EPYC, Intel Xeon)."]}